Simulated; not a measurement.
{"solid": "Nb2B3", "about": "A crystal that was tested as a rival to conductors in their atomic layer deposition. It may be unstable, or no solid at these temperatures. It was relaxed from a database's structure, with no shaking. No other forms were searched, so this needn't be the lowest or the usual one.", "method": "Plane-wave PAW DFT, with no Hubbard U or spin–orbit coupling. rev-vdW-DF2 made the structures, and the other functionals are single points on those. Each energy had a search for lower electronic states, and is extrapolated to no smearing. optB88-vdW is close kin to rev-vdW-DF2, so their agreement shows little, and RPBE has no dispersion, which leaves layered and molecular crystals strained or unbound. Every functional's thermal terms come from rev-vdW-DF2's harmonic phonons (by phonopy), at a fixed volume, with no electronic, magnetic or configurational entropy. Melting, sublimation and other changes of phase are ignored.", "lab_check": "This sort of solid hasn't been checked against measurements here.", "formation_in_eV_an_atom": {"from": "solid Nb and α-boron", "static_energy": {"rev-vdW-DF2": -0.782, "r²SCAN+rVV10": -0.835, "optB88-vdW": -0.73, "RPBE": -0.773}, "agreement_on_that": "The methods agree on the sign, and range over 0.10 eV an atom, or 13% of their mean.", "enthalpy_at_298_K": {"rev-vdW-DF2": -0.792, "r²SCAN+rVV10": -0.845, "optB88-vdW": -0.74, "RPBE": -0.783}, "free_energy_at_200_°C": {"rev-vdW-DF2": -0.774, "r²SCAN+rVV10": -0.827, "optB88-vdW": -0.722, "RPBE": -0.765}, "free_energy_at_300_°C": {"rev-vdW-DF2": -0.771, "r²SCAN+rVV10": -0.824, "optB88-vdW": -0.719, "RPBE": -0.762}, "free_energy_at_400_°C": {"rev-vdW-DF2": -0.768, "r²SCAN+rVV10": -0.821, "optB88-vdW": -0.716, "RPBE": -0.759}}, "in_rev-vdW-DF2": {"space_group": "Cmcm (63)", "volume_in_Å³_an_atom": 10.08, "shortest_distances_in_Å": {"B–B": 1.8, "B–Nb": 2.369, "Nb–Nb": 2.93}, "structure": {"cell": {"a_Å": 3.126, "b_Å": 3.31, "c_Å": 9.882, "alpha": 80.358, "beta": 90.0, "gamma": 90.0}, "fractional_positions": "Nb 0.7500 0.5689 0.8621; Nb 0.2500 0.4311 0.1379; Nb 0.7500 0.2973 0.4053; Nb 0.2500 0.7027 0.5947; B 0.7500 0.9771 0.0458; B 0.2500 0.0229 0.9542; B 0.7500 0.8844 0.2313; B 0.2500 0.1156 0.7687; B 0.7500 0.1651 0.6697; B 0.2500 0.8349 0.3303"}, "phonons": {"atoms_in_the_supercell": 80, "highest_in_cm⁻¹_with_no_LO–TO_splitting": 762, "zero_point_energy_in_eV_an_atom": 0.081, "entropy_at_298_K_in_J/K_a_mole_of_formula_units": 70.9}}, "run_times": ["rev-vdW-DF2 relaxation of a crystal (10 atoms): 20 s on 16 vCPUs (AMD EPYC).", "rev-vdW-DF2 single point, with a search for lower electronic states (10 atoms): 43 s on 16 vCPUs (AMD EPYC).", "r²SCAN+rVV10 single point, with a search for lower electronic states (10 atoms): 64 s on 16 vCPUs (AMD EPYC).", "optB88-vdW single point, with a search for lower electronic states (10 atoms): 31 s on 16 vCPUs (AMD EPYC).", "RPBE single point, with a search for lower electronic states (10 atoms): 26 s on 16 vCPUs (AMD EPYC).", "rev-vdW-DF2 forces for phonopy's finite displacements, in the DFT code (80 atoms): 273 s on 16 vCPUs (AMD EPYC)."]}